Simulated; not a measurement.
{"material": "amorphous Si₅₅Al₄₅ oxynitride with 10% N", "family": "silicate, aluminate and oxynitride glasses", "design": {"Al": 45, "Mg": 0, "Sr": 0, "La": 0, "Y": 0, "Sc": 0, "Ta": 0, "Ti": 0, "nitrogen": 10}, "nominal_atomic_percent": {"Si": 20.44, "Al": 16.73, "O": 56.55, "N": 6.28}, "method": "One small cell of this glass, which a learned potential quenched from the melt. r²SCAN in the DFT code relaxed the atoms without spin, in a cell whose volume the potential had set, and HSE06 was run on the result. A gap lies between a cell's highest filled and lowest empty levels at Γ, so tail and defect states count. The formation energy is from the elements' crystals and O₂ and N₂ molecules, with no correction. The quench is many orders of magnitude faster than any real melt's, and the glass has no hydrogen or pores, so a deposited film may be denser or lighter. This composition may crystallise, unmix or lose nitrogen when it is really melted.", "check_against_measurements": "None of these values has been checked against measurements.", "atoms_in_the_cell": {"Al": 13, "N": 5, "O": 44, "Si": 16}, "shows_crystalline_order": false, "formation_energy_ev_per_atom": -2.742, "r2scan_gap_ev": 3.913, "hse06_gap_ev": 4.852, "relaxation": {"converged": true, "steps": 12, "energy_change_ev": -0.17, "largest_force_left_ev_per_angstrom": 0.053}, "structure_from_the_learned_potential": {"cubic_cell_side_angstrom": 10.063, "positions_angstrom": {"Al": [[0.097, 2.791, 0.147], [7.41, 7.186, 1.912], [6.204, 3.377, 2.95], [3.452, 2.366, 6.191], [8.133, 4.405, 0.992], [7.378, 2.41, 8.537], [1.226, 2.181, 2.904], [2.941, 9.882, 3.716], [5.28, 8.573, 5.028], [0.142, 9.779, 4.677], [0.506, 0.136, 0.102], [9.857, 7.251, 10.004], [7.582, 9.722, 0.296]], "N": [[4.986, 4.385, 3.855], [5.866, 9.899, 6.226], [2.615, 3.697, 5.294], [0.18, 3.115, 4.135], [2.647, 3.392, 2.475]], "O": [[3.936, 1.039, 4.697], [7.381, 0.621, 1.704], [8.305, 7.731, 3.295], [9.221, 9.01, 0.117], [8.475, 3.228, 9.729], [6.314, 3.871, 1.151], [4.618, 0.089, 8.806], [6.445, 1.753, 3.914], [5.217, 2.463, 6.27], [8.308, 2.05, 7.136], [7.405, 5.648, 4.755], [5.918, 5.933, 9.592], [9.848, 4.014, 1.579], [0.28, 4.925, 6.354], [3.468, 8.513, 4.747], [6.062, 6.383, 2.593], [0.776, 2.484, 6.701], [5.959, 3.393, 8.715], [0.527, 1.443, 1.334], [6.621, 8.24, 0.658], [2.255, 9.847, 9.713], [6.031, 8.175, 8.273], [8.688, 0.195, 3.978], [7.058, 0.531, 8.866], [3.563, 1.93, 0.309], [0.05, 1.277, 8.887], [6.059, 9.359, 3.652], [7.882, 3.942, 2.863], [8.519, 6.236, 0.802], [3.939, 4.498, 0.222], [9.769, 5.709, 3.665], [1.448, 0.718, 3.869], [1.813, 7.016, 6.31], [1.6, 3.54, 9.87], [1.065, 8.3, 4.187], [0.012, 6.763, 8.352], [3.108, 9.272, 2.082], [2.923, 1.635, 7.694], [1.358, 7.725, 0.646], [4.026, 7.782, 0.046], [2.702, 6.012, 3.908], [9.238, 7.206, 5.848], [5.306, 6.879, 5.199], [10.059, 0.038, 6.407]], "Si": [[9.474, 4.202, 3.184], [8.664, 6.64, 4.436], [7.267, 0.323, 3.287], [5.506, 1.243, 5.283], [5.875, 5.839, 4.128], [2.75, 8.532, 0.714], [5.899, 9.765, 7.906], [0.323, 6.485, 6.802], [5.474, 4.379, 9.871], [0.934, 3.634, 5.589], [3.243, 4.39, 3.838], [9.786, 1.398, 7.222], [5.551, 7.488, 9.664], [2.249, 7.34, 4.762], [2.883, 3.387, 0.766], [3.332, 0.988, 9.08]]}}, "structure_relaxed_by_dft": {"cubic_cell_side_angstrom": 10.063, "positions_angstrom": {"Al": [[0.12, 2.79, 0.173], [7.376, 7.186, 1.9], [6.235, 3.388, 2.997], [3.456, 2.743, 6.538], [8.148, 4.386, 1.027], [7.405, 2.425, 8.537], [1.244, 2.151, 2.958], [2.95, 9.818, 3.633], [5.255, 8.59, 5.007], [0.156, 9.744, 4.679], [0.508, 0.138, 0.107], [9.819, 7.226, 9.978], [7.571, 9.719, 0.266]], "N": [[4.994, 4.405, 3.861], [5.755, 9.968, 6.205], [2.603, 3.784, 5.365], [0.192, 3.094, 4.165], [2.621, 3.412, 2.54]], "O": [[4.068, 0.925, 4.321], [7.405, 0.591, 1.698], [8.357, 7.717, 3.217], [9.22, 9.007, 0.099], [8.49, 3.216, 9.751], [6.341, 3.906, 1.167], [4.624, 0.114, 8.842], [6.477, 1.747, 3.914], [5.119, 2.506, 6.165], [8.349, 2.08, 7.142], [7.402, 5.684, 4.688], [5.904, 5.912, 9.531], [9.866, 4.005, 1.594], [0.186, 4.9, 6.361], [3.434, 8.5, 4.747], [6.015, 6.432, 2.585], [0.846, 2.477, 6.732], [5.936, 3.352, 8.751], [0.546, 1.43, 1.348], [6.617, 8.223, 0.598], [2.255, 9.848, 9.711], [5.992, 8.187, 8.208], [8.716, 0.225, 3.987], [7.053, 0.527, 8.831], [3.59, 1.899, 0.487], [0.055, 1.28, 8.898], [6.17, 9.265, 3.646], [7.906, 3.938, 2.874], [8.493, 6.215, 0.796], [3.951, 4.477, 0.281], [9.789, 5.68, 3.682], [1.468, 0.665, 3.857], [1.769, 6.956, 6.29], [1.641, 3.506, 9.908], [1.045, 8.262, 4.162], [10.015, 6.751, 8.324], [3.103, 9.159, 2.026], [3.001, 1.858, 7.929], [1.343, 7.671, 0.581], [4.003, 7.729, 10.022], [2.716, 6.014, 3.902], [9.218, 7.22, 5.806], [5.292, 6.895, 5.209], [0.011, 0.046, 6.408]], "Si": [[9.502, 4.181, 3.201], [8.678, 6.648, 4.383], [7.294, 0.309, 3.298], [5.374, 1.266, 5.196], [5.862, 5.878, 4.118], [2.733, 8.469, 0.648], [5.862, 9.786, 7.87], [0.269, 6.472, 6.772], [5.476, 4.375, 9.903], [0.911, 3.642, 5.617], [3.255, 4.405, 3.871], [9.815, 1.401, 7.225], [5.541, 7.477, 9.598], [2.227, 7.322, 4.76], [2.89, 3.381, 0.847], [3.371, 1.024, 9.216]]}}, "run_times": ["a learned potential's quench at 7 K/ps in LAMMPS, 4 melts to a run, 4 runs (398 to 401 atoms): 4,199 to 4,245 s each on 4 vCPUs (AMD EPYC).", "a learned potential's quench of 6 small cells in LAMMPS (78 atoms): 234 s on 4 vCPUs (AMD EPYC).", "r²SCAN relaxation, 6 runs (78 atoms): 16 to 73 s each on 16 vCPUs (AMD EPYC, Intel Xeon).", "r²SCAN single point, 6 runs (78 atoms): 5 to 16 s each on 16 vCPUs (AMD EPYC, Intel Xeon).", "HSE06 single point, 6 runs (78 atoms): 16 to 36 s each on 16 vCPUs (Intel Xeon)."]}